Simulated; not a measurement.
{"formula": "Sr6Y2Ga4O15", "space_group": "C2", "property": "Bader charges", "method": {"name": "r²SCAN, with Bader's analysis of the density", "program": "our DFT code", "known_error": "In our tests on over 100 crystals, our DFT code's and VASP's mean charges of an element differed by 0.01 e in the median, and by about 0.3 e at most, in perchlorates, where our DFT code's match a calculation with all the electrons."}, "notes": ["A Bader charge is not an oxidation state: in a salt it's usually smaller, and in an alloy it also counts how the atoms share the space.", "Our own script averages the atoms' charges, and gives any maximum of the density on a bond between two like atoms of a non-metal or metalloid to those atoms.", "The remaining notes are on the crystal's structure and ground state.", "The gap in r²SCAN is typically 20 to 30% too narrow, by our tests."], "values": {"mean_charges_e": {"Sr": 1.61, "Y": 2.2, "Ga": 1.86, "O": -1.44}, "mean_basin_volumes_Å3": {"Sr": 17.1, "Y": 12.1, "Ga": 9.2, "O": 15.9}}, "structure": {"cell": {"a": 17.705, "b": 5.808, "c": 7.825, "beta": 90.61}, "sites": [["Sr", "2a", 0, 0, 0], ["Sr", "2b", 0, 0.9406, 0.5], ["Sr", "4c", 0.1581, 0.5839, 0.97], ["Sr", "4c", 0.1764, 0.562, 0.503], ["Y", "4c", 0.1569, 0.0553, 0.2458], ["Ga", "4c", 0.0124, 0.51, 0.2348], ["Ga", "4c", 0.1898, 0.0695, 0.7585], ["O", "2a", 0, 0.5402, 0], ["O", "4c", 0.0404, 0.2116, 0.2696], ["O", "4c", 0.0738, 0.6372, 0.6862], ["O", "4c", 0.0919, 0.718, 0.2659], ["O", "4c", 0.1356, 0.0378, 0.9558], ["O", "4c", 0.1631, 0.0563, 0.5302], ["O", "4c", 0.2331, 0.3515, 0.2222], ["O", "4c", 0.2378, 0.3517, 0.7705]], "relaxed_in": "r²SCAN", "starting_structure": "a guess, made by putting other elements into another crystal's structure, and relaxing or resizing it with learned potentials"}, "ground_state": {"method": "r²SCAN", "program": "our DFT code", "energy_above_hull_meV_per_atom": 0, "magnetic_order": "none"}, "run_times": {"this_property": ["Our DFT code, r²SCAN single point with Bader charges (27 atoms, 120 k-points): 30 s on 16 vCPUs (AMD EPYC)."]}}